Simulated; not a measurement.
{"subject": "Diffusion of Al along the coincidence interface of Mo(110) with Ta-terminated WC-type TaN(0001)", "series": ["Solutes and the host's own atoms diffusing along the coincidence interface of Mo(110) with Ta-terminated WC-type TaN(0001), in which the moving element changes", "Diffusion of Al along interfaces of Mo (bcc), in which the liner or cap changes"], "method": "Plane-wave PAW r²SCAN, at a cutoff of 510 eV, with no spin–orbit coupling, zero-point energy, tunnelling or entropy. The periodic cell has 188 sites and one defect, 7.7 Å from its images. Its size is fixed, as are the atoms at its second interface, 13.5 Å away through the Mo and 11.1 Å on the other side. The perfect crystal's cell has 128 sites, and meshes that are about as dense. A learned potential proposed the defect's forms and the hops between them, some of several atoms at once, from 4.5 Å into the Mo, where heights are negative, to 1.0 Å beyond the interface. The guest wasn't tried on the sites of the TaN or inside that, where it may lie lower. An optimiser of ours then relaxed on r²SCAN's forces the forms that might be lowest, and the forms and saddles of the lowest routes, aiming at 0.03 eV/Å, on 3 k-points and with a Gaussian smearing of 0.25 eV. Those runs had no spin. It passed by those of the host's hops that the potential, corrected by the case's DFT results, put about 0.3 eV or more under their route's top. Hops in which atoms pass from site to site in a ring round the cell were left out. Each relaxed hop was traced from end to end, in steps that move no atom by more than about 1 Å, so a short one may have no points but its ends and its top. No frequencies were calculated. Each energy is a single point on 23 k-points, with a search for lower electronic states, extrapolated from a smearing of 0.15 eV. There the program solves a few k-points and interpolates to the rest, and the search's trials take a coarser mesh. The other methods are such single points on r²SCAN's deciding structures, on 23 k-points, scaled to their own volume of Mo: PBEsol (480 eV, lengths × 0.9932) and RPBE (480 eV, lengths × 1.008). Lengths, charges and moments are r²SCAN's. A route is a chain of hops that carries Al on without end, at least partly along the named direction, and its migration barrier is its highest point over that defect's lowest form. A guest and its vacancy or extra atom travel together, within about half the cell's width, so routes on which they part are left out. Each activation energy counts from the lowest state in its own cell, so where the interface binds the mover it can have a higher one than the crystal and still carry more. An activation energy adds the cost of forming that defect from the lowest state of Al in the same cell, with the host's atoms taken from or given to the perfect crystal.", "known_errors": "In random cases without a gap, a second search, twice as hard and on another potential, changed the easiest direction's value by 0.03 eV on average (2% of the mean value), and by over 0.1 eV in 4 of 32, and the other direction's by 0.02 eV on average (1% of the mean value), and by over 0.1 eV in 3 of 32. In tests, mostly of metals' grain boundaries, a new search in a cell of about twice the area changed the easiest direction's value by 0.15 eV on average (8% of the mean value), and by over 0.1 eV in 7 of 12, and the other direction's by 0.13 eV on average (6% of the mean value), and by over 0.1 eV in 3 of 11. One ordered boundary or interface at 0 K isn't a real one, which is more disordered and has many routes.", "lab_check": "This sort missed its lab check, of activation energies along wires' interfaces. Differences between liners or caps were off by 0.39 eV, or 128% of their measured size. Real liners and caps are often amorphous, and ours are crystals.", "clean_interface": {"method": "r²SCAN", "surface_cells_of_wire_and_partner": [15, 14], "angle_between_their_shortest_lattice_vectors_deg": 0.4, "wire_strain_percent": 0, "partner_principal_strains_percent": [1.4, -0.7], "wire_thickness_A": 13.5, "partner_thickness_A": 11.0, "wire_atoms_in_a_full_layer": 15, "wire_atoms_added_at_the_interface": 0, "wires_outer_layers": [{"atoms": 15, "spacing_from_the_partners_first_layer_A": 2.37}], "pairs_across_the_interface": {"Mo-N": {"shortest_A": 3.87}, "Mo-Ta": {"shortest_A": 2.72, "within_3.89_A": {"pairs_per_nm2": 53.2, "mean_A": 3.09}}}, "work_of_separation_J_m2": 5.8, "work_of_parting_one_layer_within_the_wire_J_m2": 6.04, "found_by": "learned potentials' searches over translations and the number of the wire's atoms, with the lowest forms relaxed in r²SCAN. The orientation and termination were chosen, and the interface was kept sharp."}, "in_the_perfect_crystal": [{"defect": "Al on a site", "searched": {"PET-MAD": {"starts": 5, "forms": 1}, "r²SCAN": {"forms": 1}}, "forms": [{"form": "A", "Al": {"neighbours_A": {"Mo": [2.76, 2.76, 2.76, 2.76, 2.76, 2.76, 2.76, 2.76, 3.11, 3.11, 3.11, 3.11, 3.11, 3.11]}, "next_atom_beyond_those_A": 4.46, "Voronoi_volume_A3": 15.9, "from_the_nearest_Mo_site_A": 0.0, "Bader_charge_e": 1.03}, "over_the_lowest_form_eV": {"r²SCAN": 0.0}}], "lowest_form_over_the_lowest_state_of_Al_here_eV": {"r²SCAN": 0.0, "PBEsol": 0.0, "RPBE": 0.0}}, {"defect": "Al in place of Mo, with one Mo vacancy", "searched": {"PET-MAD": {"starts": 25, "forms": 7, "paths": 24}, "r²SCAN": {"forms": 8, "paths": 5, "further_tops_looked_at": 4}}, "forms": [{"form": "A", "Al": {"neighbours_A": {"Mo": [2.73, 2.73, 2.73, 2.78, 2.78, 2.78, 2.86, 3.03, 3.03, 3.03, 3.18, 3.18, 3.18]}, "next_atom_beyond_those_A": 4.33, "Voronoi_volume_A3": 17.6, "from_the_nearest_Mo_site_A": 0.13, "Bader_charge_e": 0.94}, "emptiest_Mo_site_before_it_was_emptied": {"neighbours_A": {"Mo": [2.73, 2.73, 2.73, 2.73, 2.73, 2.73, 2.73, 2.73, 3.15, 3.15, 3.15, 3.15, 3.15, 3.15]}, "next_atom_beyond_those_A": 4.46, "Voronoi_volume_A3": 15.6}, "nearest_atom_to_that_site_now_A": 2.6, "Al_to_that_A": 2.6, "over_the_lowest_form_eV": {"r²SCAN": 0.0}}, {"form": "B", "Al": {"neighbours_A": {"Mo": [2.76, 2.76, 2.76, 2.76, 2.76, 2.76, 2.76, 2.77, 3.11, 3.11, 3.11, 3.11, 3.11, 3.11]}, "next_atom_beyond_those_A": 4.46, "Voronoi_volume_A3": 15.9, "from_the_nearest_Mo_site_A": 0.01, "Bader_charge_e": 1.02}, "emptiest_Mo_site_before_it_was_emptied": {"neighbours_A": {"Mo": [2.73, 2.73, 2.73, 2.73, 2.73, 2.73, 2.73, 2.73, 3.15, 3.15, 3.15, 3.15, 3.15, 3.15]}, "next_atom_beyond_those_A": 4.46, "Voronoi_volume_A3": 15.6}, "nearest_atom_to_that_site_now_A": 2.7, "Al_to_that_A": 5.22, "over_the_lowest_form_eV": {"r²SCAN": 0.08}}, {"form": "C", "Al": {"neighbours_A": {"Mo": [2.76, 2.76, 2.76, 2.76, 2.76, 2.76, 2.76, 2.76, 3.1, 3.1, 3.1, 3.1, 3.11]}, "next_atom_beyond_those_A": 4.44, "Voronoi_volume_A3": 16.2, "from_the_nearest_Mo_site_A": 0.0, "Bader_charge_e": 0.92}, "emptiest_Mo_site_before_it_was_emptied": {"neighbours_A": {"Mo": [2.73, 2.73, 2.73, 2.73, 2.73, 2.73, 2.73, 2.73, 3.15, 3.15, 3.15, 3.15, 3.15, 3.15]}, "next_atom_beyond_those_A": 4.46, "Voronoi_volume_A3": 15.6}, "nearest_atom_to_that_site_now_A": 2.71, "Al_to_that_A": 3.15, "over_the_lowest_form_eV": {"r²SCAN": 0.32}}], "lowest_form_over_the_lowest_state_of_Al_here_eV": {"r²SCAN": 2.97, "PBEsol": 2.9, "RPBE": 2.68}, "main_hops": [{"hop": 1, "between_forms": ["A", "A"], "atoms_that_move_A": [["Al", 2.47]], "Al_at_the_top": {"neighbours_A": {"Mo": [2.66, 2.66, 2.66, 2.66, 2.66, 2.66]}, "next_atom_beyond_those_A": 3.39, "Voronoi_volume_A3": 19.4, "Bader_charge_e": 1.1}, "top_over_its_two_ends_eV": {"r²SCAN": [0.77, 0.77]}, "top_over_the_lowest_form_eV": {"r²SCAN": 0.77}}, {"hop": 2, "between_forms": ["A", "C"], "atoms_that_move_A": [["Mo", 2.68]], "Mo_at_the_top": {"neighbours_A": {"Mo": [2.64, 2.65, 2.66, 2.69, 2.69], "Al": [2.7]}, "next_atom_beyond_those_A": 3.28, "Voronoi_volume_A3": 19.2, "Bader_charge_e": -0.08}, "top_over_its_two_ends_eV": {"r²SCAN": [1.48, 1.16]}, "top_over_the_lowest_form_eV": {"r²SCAN": 1.48}}], "lowest_route_in_any_direction": {"hops_in_a_repeat": 5, "repeat_A": 2.74, "highest_hop": 2, "migration_barrier_eV": {"r²SCAN": 1.48, "PBEsol": 1.38, "RPBE": 1.31}}}, {"defect": "Al as an interstitial, or on a site beside an interstitial Mo atom", "not_calculated": "The learned potential put this defect's forms, and any routes that it found, over 1 eV above another's."}], "at_the_interface": [{"defect": "Al on a site", "searched": {"PET-MAD": {"starts": 46, "forms": 30}, "r²SCAN": {"forms": 5}}, "forms": [{"form": "A", "Al": {"height_A": -1.22, "neighbours_A": {"Mo": [2.7, 2.71, 2.72, 2.72, 2.81, 2.82, 3.07, 3.1, 3.1, 3.24], "Ta": [2.77, 3.0, 3.07]}, "next_atom_beyond_those_A": 3.96, "Voronoi_volume_A3": 16.4, "from_the_nearest_Mo_site_A": 0.09, "Bader_charge_e": 0.93}, "over_the_lowest_form_eV": {"r²SCAN": 0.0}}, {"form": "B", "Al": {"height_A": -1.22, "neighbours_A": {"Mo": [2.69, 2.71, 2.72, 2.73, 2.8, 2.82, 3.06, 3.08, 3.1, 3.23], "Ta": [2.77, 3.01, 3.05]}, "next_atom_beyond_those_A": 4.06, "Voronoi_volume_A3": 16.3, "from_the_nearest_Mo_site_A": 0.08, "Bader_charge_e": 0.91}, "over_the_lowest_form_eV": {"r²SCAN": 0.02}}], "lowest_form_over_the_lowest_state_of_Al_here_eV": {"r²SCAN": 0.0, "PBEsol": 0.0, "RPBE": 0.0}}, {"defect": "Al in place of Mo, with one Mo vacancy", "searched": {"PET-MAD": {"starts": 332, "forms": 326, "paths": 906}, "r²SCAN": {"forms": 59, "paths": 49, "further_tops_looked_at": 29}}, "forms": [{"form": "A", "Al": {"height_A": -1.19, "neighbours_A": {"Mo": [2.68, 2.75, 2.78, 2.81, 2.89, 2.96, 3.08, 3.22, 3.33], "Ta": [2.74, 2.9, 3.2]}, "next_atom_beyond_those_A": 3.68, "Voronoi_volume_A3": 18.5, "from_the_nearest_Mo_site_A": 0.2, "Bader_charge_e": 0.86}, "emptiest_Mo_site_before_it_was_emptied": {"height_A": -1.21, "neighbours_A": {"Mo": [2.66, 2.69, 2.71, 2.73, 2.75, 2.75, 3.12, 3.15, 3.15, 3.23], "Ta": [2.75, 2.99, 3.14]}, "next_atom_beyond_those_A": 4.01, "Voronoi_volume_A3": 16.2}, "nearest_atom_to_that_site_now_A": 2.49, "Al_to_that_A": 2.49, "over_the_lowest_form_eV": {"r²SCAN": 0.0}}, {"form": "B", "Al": {"height_A": -1.19, "neighbours_A": {"Mo": [2.7, 2.75, 2.78, 2.8, 2.9, 2.97, 3.08, 3.21, 3.37], "Ta": [2.74, 2.87, 3.28]}, "next_atom_beyond_those_A": 3.59, "Voronoi_volume_A3": 18.6, "from_the_nearest_Mo_site_A": 0.1, "Bader_charge_e": 0.85}, "emptiest_Mo_site_before_it_was_emptied": {"height_A": -1.23, "neighbours_A": {"Mo": [2.67, 2.69, 2.69, 2.72, 2.74, 2.76, 3.13, 3.14, 3.19, 3.22], "Ta": [2.76, 3.04, 3.13]}, "next_atom_beyond_those_A": 3.89, "Voronoi_volume_A3": 16.3}, "nearest_atom_to_that_site_now_A": 2.54, "Al_to_that_A": 2.59, "over_the_lowest_form_eV": {"r²SCAN": 0.04}}, {"form": "C", "Al": {"height_A": -1.19, "neighbours_A": {"Mo": [2.67, 2.75, 2.77, 2.81, 2.89, 2.96, 3.09, 3.23, 3.28], "Ta": [2.74, 2.93, 3.13]}, "next_atom_beyond_those_A": 3.78, "Voronoi_volume_A3": 18.4, "from_the_nearest_Mo_site_A": 0.29, "Bader_charge_e": 0.86}, "emptiest_Mo_site_before_it_was_emptied": {"height_A": -1.18, "neighbours_A": {"Mo": [2.67, 2.71, 2.74, 2.74, 2.75, 2.77, 3.11, 3.12, 3.18, 3.19], "Ta": [2.73, 2.89, 3.21]}, "next_atom_beyond_those_A": 3.79, "Voronoi_volume_A3": 16.2}, "nearest_atom_to_that_site_now_A": 2.42, "Al_to_that_A": 2.42, "over_the_lowest_form_eV": {"r²SCAN": 0.07}}, {"form": "D", "Al": {"height_A": -1.18, "neighbours_A": {"Mo": [2.67, 2.75, 2.75, 2.86, 2.88, 2.99, 2.99, 3.22, 3.35], "Ta": [2.75, 2.93, 3.1]}, "next_atom_beyond_those_A": 3.9, "Voronoi_volume_A3": 18.5, "from_the_nearest_Mo_site_A": 0.3, "Bader_charge_e": 0.85}, "emptiest_Mo_site_before_it_was_emptied": {"height_A": -1.21, "neighbours_A": {"Mo": [2.69, 2.71, 2.73, 2.74, 2.75, 2.75, 3.13, 3.16, 3.19, 3.23], "Ta": [2.77, 2.93, 3.28]}, "next_atom_beyond_those_A": 3.66, "Voronoi_volume_A3": 16.5}, "nearest_atom_to_that_site_now_A": 2.4, "Al_to_that_A": 2.4, "over_the_lowest_form_eV": {"r²SCAN": 0.17}}, {"form": "E", "Al": {"height_A": -1.2, "neighbours_A": {"Mo": [2.68, 2.7, 2.7, 2.71, 2.79, 2.81, 3.03, 3.09, 3.26], "Ta": [2.77, 2.96, 3.06]}, "next_atom_beyond_those_A": 3.92, "Voronoi_volume_A3": 16.5, "from_the_nearest_Mo_site_A": 0.1, "Bader_charge_e": 0.81}, "emptiest_Mo_site_before_it_was_emptied": {"height_A": -3.46, "neighbours_A": {"Mo": [2.7, 2.7, 2.72, 2.72, 2.73, 2.74, 2.75, 2.77, 3.12, 3.13, 3.13, 3.14, 3.17, 3.17]}, "next_atom_beyond_those_A": 4.41, "Voronoi_volume_A3": 15.6}, "nearest_atom_to_that_site_now_A": 2.67, "Al_to_that_A": 3.19, "over_the_lowest_form_eV": {"r²SCAN": 0.39}}, {"form": "F", "Al": {"height_A": -3.43, "neighbours_A": {"Mo": [2.73, 2.74, 2.75, 2.77, 2.77, 2.78, 2.85, 3.01, 3.02, 3.06, 3.13, 3.17, 3.19]}, "next_atom_beyond_those_A": 4.34, "Voronoi_volume_A3": 17.5, "from_the_nearest_Mo_site_A": 0.16, "Bader_charge_e": 0.85}, "emptiest_Mo_site_before_it_was_emptied": {"height_A": -3.41, "neighbours_A": {"Mo": [2.67, 2.72, 2.73, 2.73, 2.73, 2.74, 2.74, 2.77, 3.13, 3.14, 3.15, 3.15, 3.15, 3.17]}, "next_atom_beyond_those_A": 4.37, "Voronoi_volume_A3": 15.6}, "nearest_atom_to_that_site_now_A": 2.56, "Al_to_that_A": 2.56, "over_the_lowest_form_eV": {"r²SCAN": 0.51}}, {"form": "G", "Al": {"height_A": -3.41, "neighbours_A": {"Mo": [2.72, 2.73, 2.75, 2.75, 2.78, 2.79, 2.88, 2.98, 3.02, 3.03, 3.16, 3.18, 3.22]}, "next_atom_beyond_those_A": 4.3, "Voronoi_volume_A3": 17.5, "from_the_nearest_Mo_site_A": 0.1, "Bader_charge_e": 0.9}, "emptiest_Mo_site_before_it_was_emptied": {"height_A": -3.42, "neighbours_A": {"Mo": [2.71, 2.72, 2.73, 2.73, 2.73, 2.73, 2.74, 2.75, 3.12, 3.14, 3.14, 3.15, 3.16, 3.17]}, "next_atom_beyond_those_A": 4.41, "Voronoi_volume_A3": 15.7}, "nearest_atom_to_that_site_now_A": 2.63, "Al_to_that_A": 2.63, "over_the_lowest_form_eV": {"r²SCAN": 0.54}}, {"form": "H", "Al": {"height_A": -3.41, "neighbours_A": {"Mo": [2.69, 2.75, 2.75, 2.76, 2.78, 2.79, 2.82, 3.0, 3.04, 3.04, 3.13, 3.17, 3.19]}, "next_atom_beyond_those_A": 4.32, "Voronoi_volume_A3": 17.4, "from_the_nearest_Mo_site_A": 0.1, "Bader_charge_e": 0.93}, "emptiest_Mo_site_before_it_was_emptied": {"height_A": -3.43, "neighbours_A": {"Mo": [2.68, 2.72, 2.73, 2.73, 2.73, 2.73, 2.73, 2.76, 3.13, 3.13, 3.14, 3.15, 3.15, 3.16]}, "next_atom_beyond_those_A": 4.38, "Voronoi_volume_A3": 15.6}, "nearest_atom_to_that_site_now_A": 2.63, "Al_to_that_A": 2.63, "over_the_lowest_form_eV": {"r²SCAN": 0.76}}, {"form": "I", "Al": {"height_A": -3.43, "neighbours_A": {"Mo": [2.7, 2.74, 2.75, 2.76, 2.76, 2.76, 2.77, 2.77, 3.06, 3.09, 3.09, 3.11, 3.14]}, "next_atom_beyond_those_A": 4.42, "Voronoi_volume_A3": 16.0, "from_the_nearest_Mo_site_A": 0.06, "Bader_charge_e": 0.94}, "emptiest_Mo_site_before_it_was_emptied": {"height_A": -1.21, "neighbours_A": {"Mo": [2.67, 2.7, 2.71, 2.71, 2.73, 2.76, 3.11, 3.11, 3.16, 3.18], "Ta": [2.78, 2.93, 3.17]}, "next_atom_beyond_those_A": 3.89, "Voronoi_volume_A3": 16.1}, "nearest_atom_to_that_site_now_A": 2.56, "Al_to_that_A": 3.21, "over_the_lowest_form_eV": {"r²SCAN": 0.82}}, {"form": "J", "Al": {"height_A": -3.44, "neighbours_A": {"Mo": [2.72, 2.75, 2.75, 2.75, 2.77, 2.78, 2.86, 2.99, 3.01, 3.03, 3.15, 3.16, 3.22]}, "next_atom_beyond_those_A": 4.31, "Voronoi_volume_A3": 17.4, "from_the_nearest_Mo_site_A": 0.13, "Bader_charge_e": 0.86}, "emptiest_Mo_site_before_it_was_emptied": {"height_A": -3.39, "neighbours_A": {"Mo": [2.68, 2.72, 2.73, 2.73, 2.73, 2.74, 2.74, 2.75, 3.13, 3.14, 3.16, 3.16, 3.16, 3.17]}, "next_atom_beyond_those_A": 4.39, "Voronoi_volume_A3": 15.6}, "nearest_atom_to_that_site_now_A": 2.6, "Al_to_that_A": 2.6, "over_the_lowest_form_eV": {"r²SCAN": 0.83}}], "lowest_form_over_the_lowest_state_of_Al_here_eV": {"r²SCAN": 2.8, "PBEsol": 2.73, "RPBE": 2.53}, "main_hops": [{"hop": 1, "between_forms": ["G", "F"], "atoms_that_move_A": [["Al", 2.47]], "Al_at_the_top": {"height_A": -3.42, "neighbours_A": {"Mo": [2.63, 2.65, 2.65, 2.66, 2.67, 2.67]}, "next_atom_beyond_those_A": 3.35, "Voronoi_volume_A3": 19.3}, "top_over_its_two_ends_eV": {"r²SCAN": [0.75, 0.78]}, "top_over_the_lowest_form_eV": {"r²SCAN": 1.29}}, {"hop": 2, "between_forms": ["one that isn't listed", "one that isn't listed"], "atoms_that_move_A": [["Mo", 2.57]], "Mo_at_the_top": {"height_A": -1.15, "neighbours_A": {"Mo": [2.54, 2.68, 2.83, 3.15], "Ta": [2.6, 3.07], "Al": [2.62]}, "next_atom_beyond_those_A": 3.23, "Voronoi_volume_A3": 19.5, "Bader_charge_e": -0.31}, "top_over_the_lowest_form_eV": {"r²SCAN": 1.55}}, {"hop": 3, "between_forms": ["G", "one that isn't listed"], "atoms_that_move_A": [["Mo", 2.69]], "Mo_at_the_top": {"height_A": -1.94, "neighbours_A": {"Mo": [2.57, 2.58, 2.66, 2.73, 2.75, 2.82, 3.02, 3.17], "Ta": [3.19]}, "next_atom_beyond_those_A": 3.6, "Voronoi_volume_A3": 19.0, "Bader_charge_e": 0.07}, "top_over_the_lowest_form_eV": {"r²SCAN": 1.56}}, {"hop": 4, "between_forms": ["E", "D"], "atoms_that_move_A": [["Mo", 2.62]], "Mo_at_the_top": {"height_A": -2.59, "neighbours_A": {"Mo": [2.62, 2.65, 2.66, 2.69, 2.78], "Al": [2.7]}, "next_atom_beyond_those_A": 3.17, "Voronoi_volume_A3": 19.0, "Bader_charge_e": -0.07}, "top_over_its_two_ends_eV": {"r²SCAN": [1.2, 1.41]}, "top_over_the_lowest_form_eV": {"r²SCAN": 1.59}}, {"hop": 5, "between_forms": ["one that isn't listed", "one that isn't listed"], "atoms_that_move_A": [["Mo", 2.77]], "Mo_at_the_top": {"height_A": -2.01, "neighbours_A": {"Mo": [2.61, 2.62, 2.64, 2.7, 2.71], "Al": [2.72]}, "next_atom_beyond_those_A": 3.14, "Voronoi_volume_A3": 19.0, "Bader_charge_e": -0.12}, "top_over_the_lowest_form_eV": {"r²SCAN": 1.59}}, {"hop": 6, "between_forms": ["H", "J"], "atoms_that_move_A": [["Al", 2.5]], "Al_at_the_top": {"height_A": -3.42, "neighbours_A": {"Mo": [2.63, 2.65, 2.65, 2.66, 2.67, 2.69]}, "next_atom_beyond_those_A": 3.3, "Voronoi_volume_A3": 19.2, "Bader_charge_e": 1.06}, "top_over_its_two_ends_eV": {"r²SCAN": [0.93, 0.86]}, "top_over_the_lowest_form_eV": {"r²SCAN": 1.69}}, {"hop": 7, "between_forms": ["one that isn't listed", "one that isn't listed"], "atoms_that_move_A": [["Mo", 2.57]], "Mo_at_the_top": {"height_A": -2.57, "neighbours_A": {"Mo": [2.65, 2.65, 2.66, 2.7, 2.8], "Al": [2.66]}, "next_atom_beyond_those_A": 3.11, "Voronoi_volume_A3": 19.2}, "top_over_the_lowest_form_eV": {"r²SCAN": 1.85}}, {"hop": 8, "between_forms": ["one that isn't listed", "J"], "atoms_that_move_A": [["Mo", 2.56]], "Mo_at_the_top": {"height_A": -2.28, "neighbours_A": {"Mo": [2.63, 2.64, 2.65, 2.67, 2.7], "Al": [2.69]}, "next_atom_beyond_those_A": 3.31, "Voronoi_volume_A3": 19.2, "Bader_charge_e": -0.06}, "top_over_the_lowest_form_eV": {"r²SCAN": 1.89}}, {"hop": 9, "between_forms": ["one that isn't listed", "one that isn't listed"], "atoms_that_move_A": [["Mo", 2.58]], "Mo_at_the_top": {"height_A": -2.05, "neighbours_A": {"Mo": [2.65, 2.66, 2.66, 2.69, 2.71], "Al": [2.73]}, "next_atom_beyond_those_A": 3.19, "Voronoi_volume_A3": 19.3, "Bader_charge_e": -0.06}, "top_over_the_lowest_form_eV": {"r²SCAN": 1.89}}, {"hop": 10, "between_forms": ["I", "H"], "atoms_that_move_A": [["Mo", 2.68]], "Mo_at_the_top": {"height_A": -2.1, "neighbours_A": {"Mo": [2.58, 2.59, 2.66, 2.68, 2.82], "Al": [2.71]}, "next_atom_beyond_those_A": 3.14, "Voronoi_volume_A3": 19.2, "Bader_charge_e": -0.13}, "top_over_its_two_ends_eV": {"r²SCAN": [1.11, 1.17]}, "top_over_the_lowest_form_eV": {"r²SCAN": 1.93}}], "lowest_route_along_[-111]": {"hops_in_a_repeat": 39, "repeat_A": {"[-111]": 13.64, "[1-12]": 0.0}, "highest_hop": 10, "migration_barrier_eV": {"r²SCAN": 1.93, "PBEsol": 1.84, "RPBE": 1.73}}, "lowest_route_along_[1-12]": {"hops_in_a_repeat": 20, "repeat_A": {"[-111]": 0.0, "[1-12]": 7.72}, "highest_hop": 5, "migration_barrier_eV": {"r²SCAN": 1.59, "PBEsol": 1.5, "RPBE": 1.42}}}, {"defect": "Al as an interstitial, or on a site beside an interstitial Mo atom", "not_calculated": "The learned potential put this defect's forms, and any routes that it found, over 1 eV above another's."}], "result": {"in the perfect crystal": {"carried_in_r²SCAN_by": "Al in place of Mo, with one Mo vacancy", "activation_energy_eV": {"r²SCAN": 4.45, "PBEsol": 4.27, "RPBE": 3.99}}, "along [-111]": {"carried_in_r²SCAN_by": "Al in place of Mo, with one Mo vacancy", "activation_energy_eV": {"r²SCAN": 4.72, "PBEsol": 4.57, "RPBE": 4.26}}, "along [1-12]": {"carried_in_r²SCAN_by": "Al in place of Mo, with one Mo vacancy", "activation_energy_eV": {"r²SCAN": 4.38, "PBEsol": 4.23, "RPBE": 3.95}}, "segregation_energy_eV_negative_if_bound": {"r²SCAN": -0.19, "PBEsol": -0.14, "RPBE": -0.15}, "easiest_top_over_the_lowest_state_in_the_perfect_crystal_eV": {"r²SCAN": 4.2, "PBEsol": 4.1, "RPBE": 3.81}, "easiest_direction_less_the_perfect_crystal_eV": {"r²SCAN": -0.07, "PBEsol": -0.04, "RPBE": -0.04}, "agreement": "In r²SCAN the activation energy is lower along the interface. In PBEsol and RPBE the difference is within 0.05 eV of zero. They span 0.03 eV, or 43% of the largest.", "with_the_segregation_energy_counted": {"about": "That difference plus the segregation energy is the change in the activation energy of the flux of Al, while it's dilute and in equilibrium with the perfect crystal. A strongly bound one soon fills its sites, and then gains less.", "easiest_direction_less_the_perfect_crystal_eV": {"r²SCAN": -0.25, "PBEsol": -0.18, "RPBE": -0.18}, "agreement": "The methods agree on the sign. In r²SCAN, PBEsol and RPBE that flux has a lower activation energy along the interface. They span 0.07 eV, or 28% of the largest."}, "log10_rates": {"about": "The common logarithm of (kT/h) exp(−E/kT), per second, with that activation energy as E. The prefactor is assumed, and entropies and correlation are left out, so it may be off by a few powers of ten.", "at_100_C": {"easiest direction": {"r²SCAN": -46.3, "PBEsol": -44.2, "RPBE": -40.5, "spread": 5.8}, "perfect crystal": {"r²SCAN": -47.2, "PBEsol": -44.8, "RPBE": -41.0, "spread": 6.2}}, "at_400_C": {"easiest direction": {"r²SCAN": -19.6, "PBEsol": -18.5, "RPBE": -16.4, "spread": 3.2}, "perfect crystal": {"r²SCAN": -20.2, "PBEsol": -18.8, "RPBE": -16.7, "spread": 3.5}}}}, "structures": {"of": "Al in place of Mo, with one Mo vacancy, at the interface, relaxed in r²SCAN", "cell_A": [[0.0, 7.7175, 0.0], [-13.6428, 0.0, 0.0], [-0.8689, -1.413, 24.5561]], "interface_at_z_A": 12.28, "symbols": "N N N N N N N N N N N N N N Ta Ta Ta Ta Ta Ta Ta Ta Ta Ta Ta Ta Ta Ta Mo Mo Mo Mo Mo Mo Mo Mo Mo Mo Mo Mo Mo Mo Mo Ta Ta Ta Ta Ta Ta Ta Ta Ta Ta Ta Ta Ta Ta N N N N N N N N N N N N N N Ta Ta Ta Ta Ta Ta Ta Ta Ta Ta Ta Ta Ta Ta N N N N N N N N N N N N N N Ta Ta Ta Ta Ta Ta Ta Ta Ta Ta Ta Ta Ta Ta Mo Mo Mo Mo Mo Mo Mo Mo Mo Mo Mo Mo Mo Mo Mo Mo Mo Mo Mo Mo Mo Mo Mo Mo Mo Mo Mo Mo Mo Mo Mo Mo Mo Mo Mo Mo Mo Mo Mo Mo Mo Mo Mo Mo Mo Mo Mo Mo Mo Mo Mo Mo Mo Mo Mo Mo Mo Mo Mo Mo Mo Mo Mo Mo Mo Mo Mo Mo Mo Mo Mo Mo Mo Al", "lowest_form_A": [[12.66, -4.96, 20.65], [9.75, -4.38, 20.65], [6.84, -3.89, 20.66], [3.92, -3.42, 20.68], [0.98, -2.83, 20.67], [11.69, -2.18, 20.65], [8.79, -1.64, 20.65], [5.87, -8.88, 20.66], [2.94, -8.38, 20.68], [0.0, -7.75, 20.65], [10.72, -7.13, 20.65], [7.82, -6.62, 20.65], [4.9, -6.15, 20.67], [1.96, -5.61, 20.68], [12.35, -6.58, 22.11], [9.42, -5.96, 22.14], [6.52, -5.57, 22.13], [3.61, -5.16, 22.14], [0.66, -4.51, 22.12], [11.37, -3.78, 22.12], [8.45, -3.24, 22.14], [5.56, -2.87, 22.14], [2.63, -2.4, 22.14], [-0.32, -1.69, 22.12], [10.4, -8.71, 22.13], [7.48, -8.26, 22.13], [4.59, -7.88, 22.14], [1.64, -7.33, 22.13], [1.03, -1.68, 24.53], [0.11, -6.86, 24.51], [-0.8, -4.3, 24.51], [3.75, -1.59, 24.49], [2.85, -6.74, 24.52], [1.95, -4.21, 24.54], [6.5, -1.71, 24.45], [5.58, -6.8, 24.46], [4.66, -4.19, 24.46], [9.23, -1.82, 24.5], [8.32, -6.94, 24.47], [7.41, -4.33, 24.46], [11.92, -1.76, 24.55], [11.88, -5.52, 0.0], [10.12, -4.39, 24.54], [12.35, -6.62, 13.47], [9.42, -5.94, 13.45], [6.51, -5.53, 13.46], [3.6, -5.12, 13.45], [0.69, -4.54, 13.41], [11.37, -3.8, 13.46], [8.44, -3.21, 13.45], [5.54, -2.84, 13.45], [2.62, -2.37, 13.44], [-0.31, -1.74, 13.46], [10.39, -1.0, 13.46], [7.47, -8.22, 13.45], [4.58, -7.85, 13.45], [1.64, -7.32, 13.44], [12.68, -4.97, 14.92], [9.76, -4.37, 14.94], [6.84, -3.88, 14.94], [3.92, -3.39, 14.92], [0.98, -2.84, 14.92], [11.7, -2.19, 14.93], [8.78, -1.63, 14.93], [5.86, -1.15, 14.93], [2.95, -8.38, 14.91], [0.0, -7.76, 14.92], [10.72, -7.14, 14.93], [7.81, -6.6, 14.94], [4.89, -6.13, 14.93], [1.96, -5.62, 14.9], [12.35, -6.63, 16.34], [9.43, -6.06, 16.35], [6.51, -5.54, 16.35], [3.58, -5.03, 16.34], [0.66, -4.46, 16.33], [11.38, -3.86, 16.35], [8.46, -3.31, 16.35], [5.53, -2.8, 16.35], [2.61, -2.28, 16.34], [-0.31, -1.69, 16.34], [10.4, -1.1, 16.35], [7.48, -8.28, 16.35], [4.56, -7.78, 16.35], [1.63, -7.24, 16.34], [12.68, -4.98, 17.79], [9.76, -4.41, 17.79], [6.84, -3.89, 17.8], [3.91, -3.37, 17.79], [0.98, -2.81, 17.79], [11.7, -2.21, 17.79], [8.78, -1.66, 17.79], [5.86, -1.15, 17.8], [2.94, -8.34, 17.79], [0.01, -7.76, 17.79], [10.73, -7.17, 17.79], [7.81, -6.63, 17.79], [4.88, -6.12, 17.8], [1.96, -5.58, 17.79], [12.35, -6.63, 19.23], [9.43, -6.06, 19.24], [6.51, -5.55, 19.24], [3.58, -5.04, 19.24], [0.66, -4.46, 19.23], [11.38, -3.86, 19.23], [8.46, -3.31, 19.24], [5.53, -2.81, 19.24], [2.61, -2.28, 19.24], [-0.32, -1.69, 19.23], [10.4, -8.82, 19.23], [7.48, -8.29, 19.24], [4.56, -7.79, 19.24], [1.64, -7.23, 19.24], [0.99, -1.58, 2.22], [0.08, -6.74, 2.22], [12.82, -4.18, 2.21], [3.72, -1.56, 2.18], [2.8, -6.71, 2.19], [1.89, -4.14, 2.21], [6.44, -1.57, 2.14], [5.54, -6.71, 2.15], [4.63, -4.13, 2.17], [9.16, -1.6, 2.16], [8.26, -6.74, 2.14], [7.35, -4.16, 2.14], [11.9, -1.61, 2.19], [10.98, -6.76, 2.18], [10.07, -4.18, 2.17], [0.08, -2.88, 4.42], [12.8, -0.3, 4.42], [11.89, -5.46, 4.41], [2.82, -2.87, 4.43], [1.91, -0.3, 4.43], [1.0, -5.45, 4.43], [5.53, -2.86, 4.41], [4.62, -0.29, 4.41], [3.72, -5.43, 4.41], [8.25, -2.88, 4.39], [7.34, -0.3, 4.39], [6.44, -5.44, 4.39], [10.98, -2.89, 4.41], [10.07, -0.32, 4.39], [9.16, -5.46, 4.39], [12.81, -4.17, 6.63], [11.9, -1.59, 6.63], [10.99, -6.74, 6.64], [1.91, -4.16, 6.66], [0.99, -1.59, 6.64], [0.09, -6.73, 6.64], [4.61, -4.15, 6.67], [3.71, -1.59, 6.68], [2.81, -6.73, 6.66], [7.34, -4.17, 6.65], [6.43, -1.59, 6.66], [5.51, -6.73, 6.67], [10.07, -4.17, 6.63], [9.16, -1.6, 6.64], [8.25, -6.74, 6.64], [11.91, -5.48, 8.82], [10.99, -2.91, 8.83], [10.08, -8.06, 8.85], [0.97, -5.42, 8.89], [0.06, -2.89, 8.82], [12.84, -8.05, 8.86], [3.69, -5.4, 8.93], [2.77, -2.83, 8.94], [1.91, -7.98, 8.87], [6.44, -5.45, 8.9], [5.52, -2.87, 8.91], [4.63, -7.99, 8.91], [9.16, -5.48, 8.86], [8.25, -2.9, 8.88], [7.35, -8.04, 8.89], [10.98, -6.8, 11.03], [10.1, -4.27, 11.03], [9.18, -1.71, 11.06], [0.08, -6.7, 11.06], [12.84, -4.16, 11.1], [11.91, -1.61, 11.08], [2.78, -6.57, 11.09], [5.53, -6.7, 11.14], [4.58, -4.1, 11.13], [3.74, -1.48, 11.12], [8.28, -6.84, 11.1], [7.36, -4.24, 11.12], [6.46, -1.62, 11.13], [1.07, -1.7, 11.09]], "top_of_the_easiest_route_A": [[12.66, -4.96, 20.65], [9.75, -4.38, 20.65], [6.84, -3.89, 20.66], [3.92, -3.42, 20.68], [0.98, -2.83, 20.67], [11.69, -2.18, 20.65], [8.79, -1.64, 20.65], [5.87, -8.88, 20.66], [2.94, -8.38, 20.68], [0.0, -7.75, 20.65], [10.72, -7.13, 20.65], [7.82, -6.62, 20.65], [4.9, -6.15, 20.67], [1.96, -5.61, 20.68], [12.35, -6.58, 22.11], [9.42, -5.96, 22.14], [6.52, -5.57, 22.13], [3.61, -5.16, 22.14], [0.66, -4.51, 22.12], [11.37, -3.78, 22.12], [8.45, -3.24, 22.14], [5.56, -2.87, 22.14], [2.63, -2.4, 22.14], [-0.32, -1.69, 22.12], [10.4, -8.71, 22.13], [7.48, -8.26, 22.13], [4.59, -7.88, 22.14], [1.64, -7.33, 22.13], [1.03, -1.68, 24.53], [0.11, -6.86, 24.51], [-0.8, -4.3, 24.51], [3.75, -1.59, 24.49], [2.85, -6.74, 24.52], [1.95, -4.21, 24.54], [6.5, -1.71, 24.45], [5.58, -6.8, 24.46], [4.66, -4.19, 24.46], [9.23, -1.82, 24.5], [8.32, -6.94, 24.47], [7.41, -4.33, 24.46], [11.92, -1.76, 24.55], [11.88, -5.52, 0.0], [10.12, -4.39, 24.54], [12.32, -6.61, 13.49], [9.4, -5.95, 13.46], [6.49, -5.54, 13.44], [3.58, -5.15, 13.42], [0.63, -4.53, 13.49], [11.34, -3.79, 13.47], [8.44, -3.22, 13.45], [5.53, -2.87, 13.45], [2.6, -2.4, 13.43], [-0.34, -1.71, 13.45], [10.37, -0.99, 13.46], [7.46, -8.23, 13.45], [4.56, -7.86, 13.43], [1.65, -7.31, 13.38], [12.65, -4.97, 14.94], [9.74, -4.37, 14.94], [6.83, -3.88, 14.93], [3.9, -3.41, 14.9], [0.97, -2.84, 14.92], [11.69, -2.18, 14.93], [8.77, -1.63, 14.94], [5.85, -1.15, 14.92], [2.92, -8.38, 14.89], [0.0, -7.76, 14.9], [10.71, -7.13, 14.94], [7.8, -6.61, 14.93], [4.88, -6.14, 14.91], [1.95, -5.62, 14.9], [12.34, -6.63, 16.35], [9.42, -6.06, 16.35], [6.5, -5.54, 16.34], [3.57, -5.04, 16.33], [0.65, -4.46, 16.35], [11.36, -3.86, 16.35], [8.44, -3.31, 16.35], [5.52, -2.81, 16.34], [2.6, -2.28, 16.33], [-0.32, -1.69, 16.34], [10.39, -1.1, 16.35], [7.47, -8.28, 16.35], [4.55, -7.78, 16.33], [1.63, -7.24, 16.32], [12.67, -4.98, 17.79], [9.75, -4.41, 17.79], [6.82, -3.89, 17.79], [3.9, -3.38, 17.79], [0.98, -2.81, 17.79], [11.7, -2.21, 17.79], [8.77, -1.66, 17.79], [5.85, -1.15, 17.79], [2.93, -8.34, 17.78], [0.01, -7.76, 17.78], [10.72, -7.17, 17.79], [7.8, -6.63, 17.79], [4.88, -6.12, 17.79], [1.96, -5.58, 17.79], [12.35, -6.63, 19.23], [9.42, -6.06, 19.24], [6.5, -5.55, 19.24], [3.58, -5.04, 19.24], [0.66, -4.46, 19.24], [11.37, -3.86, 19.23], [8.45, -3.31, 19.24], [5.53, -2.81, 19.24], [2.61, -2.28, 19.24], [-0.32, -1.69, 19.23], [10.4, -8.82, 19.24], [7.48, -8.29, 19.24], [4.55, -7.79, 19.24], [1.63, -7.23, 19.23], [1.0, -1.58, 2.23], [0.09, -6.74, 2.22], [12.83, -4.18, 2.21], [3.73, -1.56, 2.18], [2.81, -6.7, 2.2], [1.9, -4.14, 2.21], [6.45, -1.57, 2.14], [5.54, -6.7, 2.15], [4.64, -4.13, 2.16], [9.17, -1.6, 2.16], [8.26, -6.74, 2.14], [7.36, -4.15, 2.14], [11.91, -1.61, 2.19], [10.99, -6.76, 2.18], [10.08, -4.18, 2.17], [0.1, -2.86, 4.43], [12.82, -0.3, 4.42], [11.92, -5.45, 4.42], [2.83, -2.86, 4.42], [1.93, -0.29, 4.43], [1.02, -5.44, 4.43], [5.54, -2.86, 4.4], [4.64, -0.28, 4.41], [3.73, -5.44, 4.43], [8.27, -2.87, 4.39], [7.36, -0.3, 4.39], [6.45, -5.43, 4.39], [11.0, -2.88, 4.41], [10.09, -0.31, 4.39], [9.18, -5.45, 4.39], [12.84, -4.17, 6.64], [11.93, -1.58, 6.64], [11.02, -6.74, 6.64], [1.93, -4.14, 6.65], [1.02, -1.58, 6.64], [0.13, -6.74, 6.66], [4.64, -4.13, 6.66], [3.73, -1.56, 6.67], [2.82, -6.73, 6.72], [7.37, -4.16, 6.64], [6.46, -1.59, 6.64], [5.55, -6.72, 6.64], [10.1, -4.17, 6.63], [9.19, -1.6, 6.63], [8.28, -6.74, 6.64], [11.94, -5.47, 8.84], [11.02, -2.91, 8.84], [10.12, -8.05, 8.85], [1.02, -5.39, 8.86], [0.08, -2.87, 8.82], [12.93, -8.04, 8.87], [3.78, -5.33, 8.84], [2.78, -2.73, 8.94], [2.54, -7.14, 10.26], [6.48, -5.45, 8.89], [5.57, -2.86, 8.9], [4.7, -7.99, 8.89], [9.19, -5.48, 8.86], [8.28, -2.9, 8.86], [7.38, -8.04, 8.88], [10.99, -6.8, 11.03], [10.09, -4.28, 11.03], [9.2, -1.72, 11.07], [0.07, -6.73, 11.12], [12.84, -4.14, 11.1], [11.9, -1.62, 11.07], [1.93, -4.12, 11.07], [5.54, -6.74, 11.11], [4.6, -4.16, 11.11], [3.78, -1.55, 11.13], [8.28, -6.86, 11.09], [7.39, -4.25, 11.12], [6.48, -1.66, 11.12], [1.04, -1.56, 11.04]]}, "run_times": ["search for forms and paths on the learned potential PET-MAD, 22 runs (127 to 188 atoms): 2 to 2,615 s each on 8 vCPUs (AMD EPYC, Intel Xeon).", "search for forms and paths on the learned potential PET-MAD, 2 runs (187 to 189 atoms): 2,986 to 7,516 s each on 16 vCPUs (Intel Xeon).", "force constants on the learned potential PET-MAD, from which DFT's optimiser starts, 33 runs (187 to 188 atoms): 53 to 336 s each on 8 vCPUs (AMD EPYC, Intel Xeon).", "r²SCAN relaxations of forms, paths and saddles in the DFT code, 36 runs (187 to 188 atoms): 21 to 233 s each on one H100.", "r²SCAN single point, with a search for lower electronic states, in the DFT code, 28 runs (127 to 188 atoms): 35 to 82 s each on one H100.", "PBEsol stresses of the perfect crystal, for its lattice, in the DFT code (1 atoms): 5 s on 16 vCPUs (AMD EPYC).", "PBEsol single point, with a search for lower electronic states, in the DFT code, 11 runs (127 to 188 atoms): 28 to 46 s each on one H100.", "RPBE stresses of the perfect crystal, for its lattice, in the DFT code (1 atoms): 4 s on 16 vCPUs (AMD EPYC).", "RPBE single point, with a search for lower electronic states, in the DFT code, 11 runs (127 to 188 atoms): 21 to 39 s each on one H100.", "r²SCAN single point, with a search for lower electronic states, in the DFT code (188 atoms): 62 s on one H200.", "PBEsol single point, with a search for lower electronic states, in the DFT code (188 atoms): 27 s on one H200.", "RPBE single point, with a search for lower electronic states, in the DFT code (188 atoms): 40 s on one H200.", "r²SCAN relaxations of forms, paths and saddles in the DFT code, 17 runs (127 to 128 atoms): 373 to 1,670 s each on 8 vCPUs (AMD EPYC, AMD EPYC 9755, Intel Xeon).", "r²SCAN single point, with a search for lower electronic states, in the DFT code (128 atoms): 387 s on 16 vCPUs (AMD EPYC).", "PBEsol single point, with a search for lower electronic states, in the DFT code (128 atoms): 217 s on 16 vCPUs (AMD EPYC).", "RPBE single point, with a search for lower electronic states, in the DFT code (128 atoms): 160 s on 16 vCPUs (AMD EPYC)."]}